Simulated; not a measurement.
{"material": "Pm-3m Cu₃Au(100) on P-3m1 HfS₂(0001)", "family": "metals on semiconductors and insulators", "design": {"substrate": "HfS2", "film": "Cu3Au", "fit": 1}, "method": "One abrupt interface between two stoichiometric slabs in vacuum, at 0 K, with the film strained to the substrate. Indices are on the axes of each space group's standard setting. Each crystal was relaxed beforehand in r²SCAN+rVV10 in VASP. The learned potential PET-MAD ranked its faces and endings, and with D3 chose the arrangement, and but for magnetic metals and some other magnets set the film's thinning and inner displacements and each slab's far face, which DFT holds as they are. r²SCAN+rVV10 in our DFT code (PAW, 480 eV, dipole correction) relaxed up to 6 Å on each side of the interface, and the same atoms of each slab alone, for up to three pairs of endings. The values are those of the pair with the highest work of separation less the cost of its two cuts, which is the potential's less what the bare slabs gain in DFT. Band edges are those of the unstrained bulk crystals in HSE06, plus any spin–orbit shift from r²SCAN in VASP, lined up by the atoms' potentials in each slab's middle, and followed to the interface along any field there.", "check_against_measurements": {"summary": "The barriers were compared with published measurements on 249 pairs, whatever face was measured and with a pair's two barriers related by its measured gap, and were 0.45 eV off for electrons and 0.53 for holes (root mean square), with the largest misses on wide gaps. Their differences between two substrates under one metal beat predicting none, though for electrons only narrowly without the gaps of over 5 eV, but those between two metals on one substrate didn't: they were 0.44 eV off against 0.38, though 70% of those measured at 0.2 eV or more had the right sign. The works were compared with those of 62 pairs, mostly from liquid drops on ceramics or glass and then raised by 28% (the median by which the solid metals' calculated surface energies exceed their liquids' measured surface tensions), and were 0.76 J/m² too high on average, most of all on nitrides, SiC and diamond, and their differences were worse than predicting none (1.04 against 0.54 J/m²). The dipole is unchecked. Where two metals' barriers were calculated to differ by 0.65 eV or more, the measured difference was typically a third of that, so a ranking of metals is the calculation's, and may not hold in real contacts. The 25 electron barriers that were calculated at 0.6 eV or less, with 1.5 eV or more for holes, were 0.5 eV too low on average. About a fifth of the library was added after this comparison: most of its magnets, ordered alloys and semimetals, every crystal of over 24 atoms, and those with Pr, Nd or a noble gas. Eleven electron barriers with those metals, seven of them Cr's, were then 0.77 eV off, or 0.43 without Cr on BN, which was 2.2 eV too low. Three more were stopped unfinished.", "properties": {"electron barrier": {"bar": "missed, with an error in a change of substrate of 0.63 eV, against a bar of 0.40 and 1.31 for predicting no change", "least_change_taken_as_resolved": "0.65 eV"}, "hole barrier": {"bar": "missed, with an error in a change of substrate of 0.80 eV, against a bar of 0.40 and 1.71 for predicting no change", "least_change_taken_as_resolved": "0.8 eV"}}, "failed": {"a barrier's change between two metals on one substrate": "an error of 0.44 eV, against a bar of 0.40 and 0.38 for predicting no change", "work of separation": "an error in a change of 1.04 J/m², against a bar of 0.45 and 0.54 for predicting no change"}}, "known_limit": "Against measurements of liquid metals on crystals with a gap, this method's works of separation did worse than predicting no change. They are those of ideal, clean faces, and can be many times the measured ones, above all on diamond, SiC and nitrides.", "warnings": ["Nothing tests how far the two crystals would react in time, or whether this interface could be grown. Other faces, endings or oxygen contents can give very different values."], "caution": "Some of these results are doubtful; see the notes after them.", "substrate": {"formula": "HfS2", "space_group": "P-3m1", "lattice_lengths_A": [3.63, 3.63, 5.885], "face": "(0001)", "cells_in_the_ending": 1, "outer_planes_before_relaxing": "S, Hf at 1.4 Å, S at 2.9 Å", "on_the_relaxed_bare_face": "each element's outermost atom lies at a depth of 0.0 Å for S and 1.4 Å for Hf", "hse06_gap_eV": 1.85, "r2scan_rvv10_gap_without_spin_orbit_coupling_eV": 1.33, "spin_orbit_coupling_included": true, "bare_ionisation_energy_eV": 6.81, "bare_electron_affinity_eV": 4.96}, "film": {"formula": "Cu3Au", "space_group": "Pm-3m", "lattice_lengths_A": [3.726, 3.726, 3.726], "face": "(100)", "cells_in_the_ending": 1, "outer_planes_before_relaxing": "Cu₂, CuAu at 1.9 Å", "on_the_relaxed_bare_face": "each element's outermost atom lies at a depth of 0.0 Å for Cu and 1.8 Å for Au", "note": "The lattice lengths are the unstrained crystal's, and the bare levels the strained film's.", "bare_work_function_eV": 4.59}, "fit": "5 cells of Cu₃Au(100) on 6 of HfS₂(0001), with [010] along [11-20], in 68.5 Å² and 152 atoms; the film is strained by +1.2% and −2.6% in the plane and +1.0% along its normal", "values": {"electron_barrier_eV": 0.23, "hole_barrier_eV": 1.61, "work_of_separation_J_per_m2": 1.16, "shortest_distance_across_A": 2.25, "interface_dipole_eV": -0.61}, "standard_errors": {"electron_barrier_eV": 0.2, "hole_barrier_eV": 0.2, "interface_dipole_eV": 0.2}, "definitions": {"electron_barrier_eV": "The substrate's conduction edge less the Fermi level.", "hole_barrier_eV": "The Fermi level less the substrate's valence edge.", "work_of_separation_J_per_m2": "The energy to part the interface into two relaxed slabs, with the film still strained.", "shortest_distance_across_A": "The shortest distance between an atom of the substrate and one of the film.", "interface_dipole_eV": "How far joining raises the film's levels against the substrate's, from where a common vacuum level puts them.", "standard_errors": "Rough allowances for tied endings, a field in a slab, charge in r²SCAN's bands or a semimetal's gap on the k-mesh. They aren't statistical, and leave out the method's own error."}, "search": ["the learned potential PET-MAD, with D3's dispersion, relaxed 32 placings of 2 pairs of endings, and has a work of separation of 1.39 J/m² for this one", "HfS₂ ends, before relaxing and in one cell of its face, in S, Hf at 1.4 Å, S at 2.9 Å", "Cu₃Au ends, before relaxing and in one cell of its face, in Cu₂, CuAu at 1.9 Å"], "other_endings": ["in the same DFT with Cu₃Au ending in CuAu, Cu₂ at 1.9 Å, which ranks 0.47 J/m² behind: electron barrier 0.24 eV, hole barrier 1.60 eV, dipole −0.30 eV and work of separation 0.69 J/m², with a bare work function of 4.91 eV for Cu₃Au and Cu–S nearest across (its joined cell's furthest atom, of Cu, moved 0.23 Å; less sure, for charge in r²SCAN's own bands)"], "bonding": "shortest distance across 2.25 Å (Cu–S, the film's atom first); contacts within 1.17 times their covalent radii and 0.7 Å of both atoms' shortest: Cu–S 14.6 per nm² at 2.25–2.52 Å", "structure": {"cell_A": [[3.63, 0.0, 0.0], [0.0, 18.861, 0.0], [0.0, 0.0, 50.4]], "symbols": "S Hf S S Hf S S Hf S S Hf S S Hf S S Hf S S Hf S S Hf S S Hf S S Hf S S Hf S S Hf S S Hf S S Hf S S Hf S S Hf S S Hf S S Hf S S Hf S S Hf S S Hf S S Hf S S Hf S S Hf S Cu Au Cu Cu Cu Au Cu Cu Cu Au Cu Cu Cu Au Cu Cu Cu Au Cu Cu Cu Au Cu Cu Cu Au Cu Cu Cu Au Cu Cu Cu Au Cu Cu Cu Au Cu Cu Cu Au Cu Cu Cu Au Cu Cu Cu Au Cu Cu Cu Au Cu Cu Cu Au Cu Cu Cu Au Cu Cu Cu Au Cu Cu Cu Au Cu Cu Cu Au Cu Cu Cu Au Cu Cu", "substrate_atoms": 72, "positions_from_the_learned_potential_A": [[1.81, 1.04, 7.4], [3.62, 18.85, 8.83], [3.63, 2.09, 10.27], [1.81, 1.05, 13.28], [0.0, 0.0, 14.71], [-0.0, 2.1, 16.15], [1.81, 1.05, 19.16], [0.0, 0.0, 20.6], [-0.0, 2.1, 22.03], [1.8, 1.03, 24.97], [3.61, 0.01, 26.4], [0.02, 2.16, 27.88], [3.63, 4.18, 7.4], [1.81, 3.13, 8.83], [1.81, 5.23, 10.27], [3.63, 4.19, 13.28], [1.81, 3.14, 14.71], [1.81, 5.24, 16.15], [3.63, 4.19, 19.16], [1.81, 3.14, 20.6], [1.81, 5.24, 22.03], [0.0, 4.19, 24.91], [1.82, 3.15, 26.32], [1.78, 5.25, 27.8], [1.81, 7.33, 7.4], [3.62, 6.27, 8.83], [3.63, 8.38, 10.27], [1.81, 7.33, 13.28], [-0.0, 6.29, 14.71], [-0.0, 8.38, 16.15], [1.81, 7.33, 19.16], [-0.0, 6.29, 20.6], [-0.0, 8.38, 22.03], [1.79, 7.38, 24.93], [3.61, 6.29, 26.3], [3.61, 8.34, 27.89], [3.63, 10.47, 7.4], [1.81, 9.42, 8.83], [1.81, 11.52, 10.27], [3.63, 10.48, 13.28], [1.81, 9.43, 14.71], [1.81, 11.53, 16.15], [3.63, 10.48, 19.16], [1.81, 9.43, 20.6], [1.81, 11.53, 22.03], [3.61, 10.47, 24.98], [1.8, 9.44, 26.4], [1.83, 11.58, 27.89], [1.81, 13.61, 7.4], [3.62, 12.56, 8.83], [3.63, 14.66, 10.27], [1.81, 13.62, 13.28], [-0.0, 12.57, 14.71], [-0.0, 14.67, 16.15], [1.81, 13.62, 19.16], [-0.0, 12.57, 20.6], [-0.0, 14.67, 22.03], [1.82, 13.62, 24.93], [0.01, 12.59, 26.33], [3.61, 14.68, 27.83], [3.63, 16.76, 7.4], [1.81, 15.7, 8.83], [1.81, 17.81, 10.27], [3.63, 16.77, 13.28], [1.81, 15.72, 14.71], [1.81, 17.81, 16.15], [3.63, 16.77, 19.16], [1.81, 15.72, 20.6], [1.81, 17.81, 22.03], [3.61, 16.81, 24.94], [1.8, 15.73, 26.32], [1.8, 17.79, 27.9], [0.97, 18.45, 42.87], [2.79, 1.47, 43.0], [2.79, 18.45, 41.12], [0.97, 1.47, 41.13], [0.97, 18.45, 39.26], [2.79, 1.48, 39.25], [2.79, 18.45, 37.38], [0.97, 1.48, 37.38], [0.97, 18.45, 35.5], [2.79, 1.48, 35.5], [2.78, 18.45, 33.64], [0.96, 1.49, 33.64], [0.95, 18.46, 31.76], [2.75, 1.47, 31.77], [2.75, 18.45, 29.93], [0.92, 1.48, 29.92], [0.97, 14.68, 42.87], [2.79, 16.56, 43.0], [2.79, 14.68, 41.12], [0.97, 16.56, 41.13], [0.97, 14.68, 39.26], [2.79, 16.57, 39.25], [2.79, 14.68, 37.38], [0.97, 16.57, 37.38], [0.97, 14.68, 35.5], [2.79, 16.57, 35.5], [2.8, 14.68, 33.64], [0.98, 16.57, 33.63], [1.01, 14.68, 31.74], [2.81, 16.56, 31.76], [2.85, 14.68, 29.95], [1.0, 16.59, 29.89], [0.97, 10.9, 42.87], [2.79, 12.79, 43.0], [2.79, 10.91, 41.12], [0.97, 12.79, 41.13], [0.97, 10.91, 39.26], [2.79, 12.79, 39.25], [2.79, 10.91, 37.38], [0.97, 12.8, 37.38], [0.97, 10.91, 35.5], [2.79, 12.8, 35.5], [2.77, 10.91, 33.64], [0.98, 12.79, 33.63], [0.94, 10.91, 31.76], [2.8, 12.8, 31.76], [2.72, 10.9, 29.95], [0.97, 12.75, 29.87], [0.97, 7.13, 42.87], [2.79, 9.02, 43.0], [2.79, 7.13, 41.12], [0.97, 9.02, 41.13], [0.97, 7.14, 39.26], [2.79, 9.02, 39.25], [2.79, 7.14, 37.38], [0.97, 9.02, 37.38], [0.97, 7.14, 35.5], [2.79, 9.02, 35.5], [2.79, 7.13, 33.63], [0.96, 9.02, 33.64], [0.99, 7.13, 31.76], [2.76, 9.03, 31.76], [2.83, 7.15, 29.92], [0.95, 9.01, 29.9], [0.97, 3.36, 42.87], [2.79, 5.25, 43.0], [2.79, 3.36, 41.12], [0.97, 5.25, 41.13], [0.97, 3.36, 39.26], [2.79, 5.25, 39.25], [2.79, 3.36, 37.38], [0.97, 5.25, 37.38], [0.97, 3.36, 35.5], [2.79, 5.25, 35.5], [2.79, 3.37, 33.63], [0.99, 5.25, 33.63], [0.98, 3.37, 31.76], [2.83, 5.24, 31.74], [2.8, 3.34, 29.9], [1.02, 5.25, 29.92]], "relaxed_positions_A": [[1.81, 1.04, 7.4], [3.62, 18.85, 8.83], [3.63, 2.09, 10.27], [1.81, 1.05, 13.28], [0.0, 0.0, 14.71], [0.0, 2.1, 16.15], [1.81, 1.05, 19.16], [0.0, 0.0, 20.6], [0.0, 2.1, 22.03], [1.79, 1.03, 24.98], [3.6, 0.02, 26.41], [0.03, 2.17, 27.87], [3.63, 4.18, 7.4], [1.81, 3.13, 8.83], [1.81, 5.23, 10.27], [3.63, 4.19, 13.28], [1.81, 3.14, 14.71], [1.81, 5.24, 16.15], [3.63, 4.19, 19.16], [1.81, 3.14, 20.6], [1.81, 5.24, 22.03], [-0.01, 4.2, 24.9], [1.81, 3.16, 26.31], [1.75, 5.26, 27.79], [1.81, 7.33, 7.4], [3.62, 6.27, 8.83], [3.63, 8.38, 10.27], [1.81, 7.33, 13.28], [0.0, 6.29, 14.71], [0.0, 8.38, 16.15], [1.81, 7.33, 19.16], [0.0, 6.29, 20.6], [0.0, 8.38, 22.03], [1.78, 7.39, 24.92], [3.59, 6.3, 26.29], [3.6, 8.34, 27.89], [3.63, 10.47, 7.4], [1.81, 9.42, 8.83], [1.81, 11.52, 10.27], [3.63, 10.48, 13.28], [1.81, 9.43, 14.71], [1.81, 11.53, 16.15], [3.63, 10.48, 19.16], [1.81, 9.43, 20.6], [1.81, 11.53, 22.03], [3.6, 10.47, 24.98], [1.79, 9.44, 26.4], [1.83, 11.57, 27.89], [1.81, 13.61, 7.4], [3.62, 12.56, 8.83], [3.63, 14.66, 10.27], [1.81, 13.62, 13.28], [0.0, 12.57, 14.71], [0.0, 14.67, 16.15], [1.81, 13.62, 19.16], [0.0, 12.57, 20.6], [0.0, 14.67, 22.03], [1.81, 13.63, 24.93], [-0.01, 12.58, 26.34], [3.58, 14.68, 27.83], [3.63, 16.76, 7.4], [1.81, 15.7, 8.83], [1.81, 17.81, 10.27], [3.63, 16.77, 13.28], [1.81, 15.72, 14.71], [1.81, 17.81, 16.15], [3.63, 16.77, 19.16], [1.81, 15.72, 20.6], [1.81, 17.81, 22.03], [3.6, 16.81, 24.96], [1.79, 15.74, 26.34], [1.78, 17.8, 27.92], [0.98, 18.45, 42.91], [2.79, 1.47, 43.05], [2.79, 18.45, 41.16], [0.98, 1.47, 41.17], [0.98, 18.45, 39.3], [2.79, 1.48, 39.29], [2.79, 18.45, 37.43], [0.98, 1.48, 37.43], [0.98, 18.45, 35.55], [2.79, 1.48, 35.55], [2.79, 18.45, 33.67], [0.96, 1.49, 33.68], [0.95, 18.46, 31.78], [2.75, 1.47, 31.79], [2.74, 18.46, 29.95], [0.92, 1.5, 29.94], [0.98, 14.68, 42.91], [2.79, 16.56, 43.05], [2.79, 14.68, 41.16], [0.98, 16.56, 41.17], [0.98, 14.68, 39.3], [2.79, 16.57, 39.29], [2.79, 14.68, 37.43], [0.98, 16.57, 37.43], [0.98, 14.68, 35.55], [2.79, 16.57, 35.55], [2.8, 14.68, 33.67], [0.99, 16.57, 33.67], [1.02, 14.68, 31.77], [2.82, 16.56, 31.79], [2.88, 14.69, 29.97], [1.02, 16.59, 29.91], [0.98, 10.9, 42.91], [2.79, 12.79, 43.05], [2.79, 10.9, 41.16], [0.98, 12.79, 41.17], [0.98, 10.91, 39.3], [2.79, 12.79, 39.29], [2.79, 10.91, 37.43], [0.98, 12.79, 37.43], [0.98, 10.91, 35.55], [2.79, 12.79, 35.55], [2.78, 10.91, 33.67], [0.98, 12.79, 33.67], [0.94, 10.9, 31.78], [2.8, 12.8, 31.78], [2.7, 10.9, 29.97], [0.97, 12.74, 29.9], [0.98, 7.13, 42.91], [2.79, 9.02, 43.05], [2.79, 7.13, 41.16], [0.98, 9.02, 41.17], [0.98, 7.13, 39.3], [2.79, 9.02, 39.29], [2.79, 7.14, 37.43], [0.98, 9.02, 37.43], [0.98, 7.14, 35.55], [2.79, 9.02, 35.55], [2.8, 7.13, 33.66], [0.97, 9.01, 33.67], [1.0, 7.13, 31.77], [2.76, 9.03, 31.79], [2.85, 7.14, 29.94], [0.95, 9.0, 29.92], [0.98, 3.36, 42.91], [2.79, 5.25, 43.05], [2.79, 3.36, 41.16], [0.98, 5.25, 41.17], [0.98, 3.36, 39.3], [2.79, 5.25, 39.29], [2.79, 3.36, 37.43], [0.98, 5.25, 37.43], [0.98, 3.36, 35.55], [2.79, 5.25, 35.55], [2.8, 3.36, 33.66], [1.0, 5.25, 33.67], [0.99, 3.37, 31.78], [2.84, 5.24, 31.77], [2.81, 3.34, 29.93], [1.05, 5.26, 29.93]], "largest_force_eV_per_A": 0.018}, "notes_on_the_results": {"warnings": ["The Fermi level has reached r²SCAN's own conduction band, whose carriers hold it back, so the barriers are less sure. The edges are read just behind the relaxed atoms."]}, "run_times": ["structure search with the learned potential PET-MAD and D3 (152 atoms): 295 s on 16 vCPUs (AMD EPYC).", "r²SCAN+rVV10 potentials and edges of a bulk crystal in our DFT code (3 atoms): 5 s on 16 vCPUs (AMD EPYC).", "HSE06 band edges of a bulk crystal in our DFT code (3 atoms): 8 s on 16 vCPUs (AMD EPYC).", "r²SCAN+rVV10 relaxation of a slab in our DFT code, 5 runs (72 to 152 atoms): 40 to 992 s each on 16 vCPUs (AMD EPYC).", "r²SCAN+rVV10 single point of a slab in our DFT code, 2 runs (152 atoms): 401 to 591 s each on 60 vCPUs (Intel Xeon).", "r²SCAN+rVV10 single point of a slab in our DFT code, 3 runs (72 to 80 atoms): 56 to 160 s each on 16 vCPUs (AMD EPYC)."]}